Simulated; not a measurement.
{"material": "P2₁/m HfTe₃(001) on P6₃mc InN(11-20)", "family": "metals on semiconductors and insulators", "design": {"substrate": "InN", "film": "HfTe3", "fit": 1}, "method": "One abrupt interface between two stoichiometric slabs in vacuum, at 0 K, with the film strained to the substrate. Indices are on the axes of each space group's standard setting. Each crystal was relaxed beforehand in r²SCAN+rVV10 in VASP. The learned potential PET-MAD ranked its faces and endings, and with D3 chose the arrangement, and but for magnetic metals and some other magnets set the film's thinning and inner displacements and each slab's far face, which DFT holds as they are. r²SCAN+rVV10 in our DFT code (PAW, 480 eV, dipole correction) relaxed up to 6 Å on each side of the interface, and the same atoms of each slab alone, for up to three pairs of endings. The values are those of the pair with the highest work of separation less the cost of its two cuts, which is the potential's less what the bare slabs gain in DFT. Band edges are those of the unstrained bulk crystals in HSE06, plus any spin–orbit shift from r²SCAN in VASP, lined up by the atoms' potentials in each slab's middle, and followed to the interface along any field there.", "check_against_measurements": {"summary": "The barriers were compared with published measurements on 249 pairs, whatever face was measured and with a pair's two barriers related by its measured gap, and were 0.45 eV off for electrons and 0.53 for holes (root mean square), with the largest misses on wide gaps. Their differences between two substrates under one metal beat predicting none, though for electrons only narrowly without the gaps of over 5 eV, but those between two metals on one substrate didn't: they were 0.44 eV off against 0.38, though 70% of those measured at 0.2 eV or more had the right sign. The works were compared with those of 62 pairs, mostly from liquid drops on ceramics or glass and then raised by 28% (the median by which the solid metals' calculated surface energies exceed their liquids' measured surface tensions), and were 0.76 J/m² too high on average, most of all on nitrides, SiC and diamond, and their differences were worse than predicting none (1.04 against 0.54 J/m²). The dipole is unchecked. Where two metals' barriers were calculated to differ by 0.65 eV or more, the measured difference was typically a third of that, so a ranking of metals is the calculation's, and may not hold in real contacts. The 25 electron barriers that were calculated at 0.6 eV or less, with 1.5 eV or more for holes, were 0.5 eV too low on average. About a fifth of the library was added after this comparison: most of its magnets, ordered alloys and semimetals, every crystal of over 24 atoms, and those with Pr, Nd or a noble gas. Eleven electron barriers with those metals, seven of them Cr's, were then 0.77 eV off, or 0.43 without Cr on BN, which was 2.2 eV too low. Three more were stopped unfinished.", "properties": {"electron barrier": {"bar": "missed, with an error in a change of substrate of 0.63 eV, against a bar of 0.40 and 1.31 for predicting no change", "least_change_taken_as_resolved": "0.65 eV"}, "hole barrier": {"bar": "missed, with an error in a change of substrate of 0.80 eV, against a bar of 0.40 and 1.71 for predicting no change", "least_change_taken_as_resolved": "0.8 eV"}}, "failed": {"a barrier's change between two metals on one substrate": "an error of 0.44 eV, against a bar of 0.40 and 0.38 for predicting no change", "work of separation": "an error in a change of 1.04 J/m², against a bar of 0.45 and 0.54 for predicting no change"}}, "known_limit": "Against measurements of liquid metals on crystals with a gap, this method's works of separation did worse than predicting no change. They are those of ideal, clean faces, and can be many times the measured ones, above all on diamond, SiC and nitrides.", "warnings": ["Nothing tests how far the two crystals would react in time, or whether this interface could be grown. Other faces, endings or oxygen contents can give very different values."], "caution": "Some of these results are doubtful; see the notes after them.", "substrate": {"formula": "InN", "space_group": "P6_3mc", "lattice_lengths_A": [3.54, 3.54, 5.723], "face": "(11-20)", "cells_in_the_ending": 1, "outer_planes_before_relaxing": "In₂N₂, In₂N₂ at 1.8 Å", "on_the_relaxed_bare_face": "each element's outermost atom lies at a depth of 0.0 Å for N and 0.2 Å for In", "hse06_gap_eV": 0.68, "r2scan_rvv10_gap_without_spin_orbit_coupling_eV": 0.04, "spin_orbit_coupling_included": true, "bare_ionisation_energy_eV": 5.95, "bare_electron_affinity_eV": 5.27}, "film": {"formula": "HfTe3", "space_group": "P2_1/m", "lattice_lengths_A": [5.902, 3.93, 10.174], "face": "(001)", "cells_in_the_ending": 1, "outer_planes_before_relaxing": "Te₂, Hf at 1.7 Å, Te at 2.8 Å", "on_the_relaxed_bare_face": "each element's outermost atom lies at a depth of 0.0 Å for Te and 1.7 Å for Hf", "note": "The lattice lengths are the unstrained crystal's, and the bare levels the strained film's.", "bare_work_function_eV": 4.7}, "fit": "3 cells of HfTe₃(001) on 2 of InN(11-20), with [100] along [1-100], in 70.2 Å² and 152 atoms; the film is strained by +3.9% and −2.9% in the plane and +0.5% along its normal", "values": {"electron_barrier_eV": -0.43, "hole_barrier_eV": 1.11, "work_of_separation_J_per_m2": 0.5, "shortest_distance_across_A": 2.19, "interface_dipole_eV": -0.14}, "standard_errors": {"electron_barrier_eV": 0.43, "hole_barrier_eV": 0.43, "interface_dipole_eV": 0.43}, "definitions": {"electron_barrier_eV": "The substrate's conduction edge less the Fermi level.", "hole_barrier_eV": "The Fermi level less the substrate's valence edge.", "work_of_separation_J_per_m2": "The energy to part the interface into two relaxed slabs, with the film still strained.", "shortest_distance_across_A": "The shortest distance between an atom of the substrate and one of the film.", "interface_dipole_eV": "How far joining raises the film's levels against the substrate's, from where a common vacuum level puts them.", "standard_errors": "Rough allowances for tied endings, a field in a slab, charge in r²SCAN's bands or a semimetal's gap on the k-mesh. They aren't statistical, and leave out the method's own error."}, "search": ["the learned potential PET-MAD, with D3's dispersion, relaxed 32 placings, and has a work of separation of 0.50 J/m² for this one", "InN ends, before relaxing and in one cell of its face, in In₂N₂, In₂N₂ at 1.8 Å", "HfTe₃ ends, before relaxing and in one cell of its face, in Te₂, Hf at 1.7 Å, Te at 2.8 Å"], "other_endings": [], "bonding": "shortest distance across 2.19 Å (Te–N, the film's atom first); contacts within 1.17 times their covalent radii and 0.7 Å of both atoms' shortest: Te–N 1.4 per nm² at 2.19 Å, Te–In 5.7 per nm² at 2.86–3.21 Å", "structure": {"cell_A": [[0.0, 6.132, 0.0], [-11.446, 0.0, 0.0], [0.0, 0.0, 53.76]], "symbols": "In In N N In In N N In In N N In In N N In In N N In In N N In In N N In In N N In In N N In In N N In In N N In In N N In In N N In In N N In In N N In In N N In In N N In In N N In In N N In In N N In In N N In In N N In In N N In In N N In In N N In In N N Te Te Hf Te Te Hf Te Te Te Te Hf Te Te Hf Te Te Te Te Hf Te Te Hf Te Te Te Te Hf Te Te Hf Te Te Te Te Hf Te Te Hf Te Te Te Te Hf Te Te Hf Te Te", "substrate_atoms": 104, "positions_from_the_learned_potential_A": [[-5.85, 3.88, 6.8], [-2.99, 2.25, 6.79], [-2.15, 4.13, 6.55], [-5.01, 2.0, 6.54], [-5.71, 0.99, 8.3], [-2.85, 5.14, 8.3], [-2.15, 1.03, 8.34], [-5.01, 5.1, 8.34], [-5.72, 4.08, 10.14], [-2.86, 2.05, 10.13], [-2.17, 4.1, 10.1], [-5.03, 2.03, 10.1], [-5.71, 1.02, 11.88], [-2.85, 5.11, 11.88], [-2.16, 1.02, 11.88], [-5.02, 5.11, 11.88], [-5.71, 4.09, 13.65], [-2.85, 2.04, 13.65], [-2.16, 4.09, 13.65], [-5.02, 2.04, 13.65], [-5.71, 1.02, 15.42], [-2.85, 5.11, 15.42], [-2.16, 1.02, 15.42], [-5.02, 5.11, 15.42], [-5.71, 4.09, 17.19], [-2.85, 2.04, 17.19], [-2.16, 4.09, 17.19], [-5.02, 2.04, 17.19], [-5.71, 1.02, 18.96], [-2.85, 5.11, 18.96], [-2.16, 1.02, 18.96], [-5.02, 5.11, 18.96], [-5.71, 4.09, 20.73], [-2.85, 2.04, 20.73], [-2.16, 4.09, 20.73], [-5.02, 2.04, 20.73], [-5.71, 1.02, 22.5], [-2.85, 5.11, 22.5], [-2.16, 1.02, 22.5], [-5.02, 5.11, 22.5], [-5.73, 4.08, 24.25], [-2.84, 2.06, 24.24], [-2.14, 4.09, 24.24], [-5.01, 2.05, 24.24], [-5.73, 1.02, 25.99], [-2.86, 5.11, 26.0], [-2.14, 0.99, 26.01], [-5.04, 5.13, 26.01], [-5.6, 4.03, 27.74], [-2.98, 2.14, 27.6], [-2.22, 4.06, 27.7], [-5.07, 2.02, 27.71], [-0.12, 3.88, 6.8], [-8.71, 2.25, 6.79], [-7.87, 4.13, 6.55], [-10.73, 2.0, 6.54], [-11.44, 0.99, 8.3], [-8.57, 5.14, 8.3], [-7.88, 1.03, 8.34], [-10.74, 5.1, 8.34], [-11.44, 4.08, 10.14], [-8.58, 2.05, 10.13], [-7.89, 4.1, 10.1], [-10.75, 2.03, 10.1], [-11.44, 1.02, 11.88], [-8.57, 5.11, 11.88], [-7.88, 1.02, 11.88], [-10.74, 5.11, 11.88], [-11.44, 4.09, 13.65], [-8.57, 2.04, 13.65], [-7.88, 4.09, 13.65], [-10.74, 2.04, 13.65], [-11.44, 1.02, 15.42], [-8.57, 5.11, 15.42], [-7.88, 1.02, 15.42], [-10.74, 5.11, 15.42], [-11.44, 4.09, 17.19], [-8.57, 2.04, 17.19], [-7.88, 4.09, 17.19], [-10.74, 2.04, 17.19], [-11.44, 1.02, 18.96], [-8.57, 5.11, 18.96], [-7.88, 1.02, 18.96], [-10.74, 5.11, 18.96], [-11.44, 4.09, 20.73], [-8.57, 2.04, 20.73], [-7.88, 4.09, 20.73], [-10.74, 2.04, 20.73], [-11.44, 1.02, 22.5], [-8.57, 5.11, 22.5], [-7.88, 1.02, 22.5], [-10.74, 5.11, 22.5], [-11.42, 4.1, 24.26], [-8.59, 2.06, 24.25], [-7.9, 4.11, 24.35], [-10.75, 2.05, 24.25], [-11.42, 1.04, 26.06], [-8.58, 5.16, 26.14], [-7.88, 1.05, 26.05], [-10.72, 5.14, 26.06], [-0.15, 3.99, 27.65], [-8.59, 2.17, 27.73], [-7.76, 4.2, 28.04], [-10.65, 2.13, 27.69], [-9.9, 3.27, 47.22], [-9.9, 6.1, 47.18], [-0.36, 4.67, 45.49], [-0.36, 1.62, 44.4], [-9.9, 4.67, 43.3], [-9.9, 1.62, 42.2], [-0.36, 0.19, 40.53], [-0.36, 3.01, 40.47], [-9.9, 4.75, 37.1], [-9.9, 1.44, 37.04], [-0.36, 0.0, 35.37], [-0.35, 3.16, 34.27], [-9.88, 0.06, 33.17], [-9.92, 3.2, 32.04], [-0.39, 1.77, 30.45], [-0.35, 4.78, 30.47], [-2.27, 3.27, 47.22], [-2.27, 6.1, 47.18], [-4.18, 4.67, 45.49], [-4.18, 1.62, 44.4], [-2.27, 4.67, 43.3], [-2.27, 1.62, 42.2], [-4.18, 0.19, 40.53], [-4.18, 3.01, 40.47], [-2.27, 4.75, 37.1], [-2.27, 1.44, 37.04], [-4.18, 0.0, 35.37], [-4.2, 3.17, 34.25], [-2.28, 0.06, 33.19], [-2.26, 3.26, 32.1], [-4.13, 1.7, 30.55], [-4.21, 4.71, 30.31], [-6.08, 3.27, 47.22], [-6.09, 6.1, 47.18], [-7.99, 4.67, 45.49], [-7.99, 1.62, 44.4], [-6.09, 4.67, 43.3], [-6.09, 1.62, 42.2], [-7.99, 0.19, 40.53], [-8.0, 3.01, 40.47], [-6.09, 4.75, 37.1], [-6.09, 1.44, 37.04], [-7.99, 0.0, 35.37], [-7.99, 3.14, 34.22], [-6.1, 0.05, 33.17], [-6.08, 3.26, 32.02], [-7.97, 1.62, 30.48], [-8.02, 4.67, 30.17]], "relaxed_positions_A": [[-5.85, 3.88, 6.8], [-2.99, 2.25, 6.79], [-2.15, 4.13, 6.55], [-5.01, 2.0, 6.54], [-5.71, 0.99, 8.3], [-2.85, 5.14, 8.3], [-2.15, 1.03, 8.34], [-5.01, 5.1, 8.34], [-5.72, 4.08, 10.14], [-2.86, 2.05, 10.13], [-2.17, 4.1, 10.1], [-5.03, 2.03, 10.1], [-5.71, 1.02, 11.88], [-2.85, 5.11, 11.88], [-2.16, 1.02, 11.88], [-5.02, 5.11, 11.88], [-5.71, 4.09, 13.65], [-2.85, 2.04, 13.65], [-2.16, 4.09, 13.65], [-5.02, 2.04, 13.65], [-5.71, 1.02, 15.42], [-2.85, 5.11, 15.42], [-2.16, 1.02, 15.42], [-5.02, 5.11, 15.42], [-5.71, 4.09, 17.19], [-2.85, 2.04, 17.19], [-2.16, 4.09, 17.19], [-5.02, 2.04, 17.19], [-5.71, 1.02, 18.96], [-2.85, 5.11, 18.96], [-2.16, 1.02, 18.96], [-5.02, 5.11, 18.96], [-5.71, 4.09, 20.73], [-2.85, 2.04, 20.73], [-2.16, 4.09, 20.73], [-5.02, 2.04, 20.73], [-5.71, 1.02, 22.5], [-2.85, 5.11, 22.5], [-2.16, 1.02, 22.5], [-5.02, 5.11, 22.5], [-5.73, 4.08, 24.26], [-2.84, 2.06, 24.24], [-2.14, 4.09, 24.23], [-5.01, 2.05, 24.23], [-5.73, 1.02, 26.0], [-2.87, 5.12, 25.99], [-2.13, 0.99, 26.01], [-5.04, 5.13, 26.01], [-5.6, 4.05, 27.76], [-2.97, 2.14, 27.6], [-2.21, 4.06, 27.67], [-5.06, 2.03, 27.7], [-0.12, 3.88, 6.8], [-8.71, 2.25, 6.79], [-7.87, 4.13, 6.55], [-10.73, 2.0, 6.54], [-11.44, 0.99, 8.3], [-8.57, 5.14, 8.3], [-7.88, 1.03, 8.34], [-10.74, 5.1, 8.34], [-11.44, 4.08, 10.14], [-8.58, 2.05, 10.13], [-7.89, 4.1, 10.1], [-10.75, 2.03, 10.1], [-11.44, 1.02, 11.88], [-8.57, 5.11, 11.88], [-7.88, 1.02, 11.88], [-10.74, 5.11, 11.88], [-11.44, 4.09, 13.65], [-8.57, 2.04, 13.65], [-7.88, 4.09, 13.65], [-10.74, 2.04, 13.65], [-11.44, 1.02, 15.42], [-8.57, 5.11, 15.42], [-7.88, 1.02, 15.42], [-10.74, 5.11, 15.42], [-11.44, 4.09, 17.19], [-8.57, 2.04, 17.19], [-7.88, 4.09, 17.19], [-10.74, 2.04, 17.19], [-11.44, 1.02, 18.96], [-8.57, 5.11, 18.96], [-7.88, 1.02, 18.96], [-10.74, 5.11, 18.96], [-11.44, 4.09, 20.73], [-8.57, 2.04, 20.73], [-7.88, 4.09, 20.73], [-10.74, 2.04, 20.73], [-11.44, 1.02, 22.5], [-8.57, 5.11, 22.5], [-7.88, 1.02, 22.5], [-10.74, 5.11, 22.5], [-11.42, 4.1, 24.27], [-8.59, 2.06, 24.26], [-7.9, 4.12, 24.35], [-10.75, 2.05, 24.24], [-11.42, 1.04, 26.05], [-8.57, 5.16, 26.15], [-7.88, 1.06, 26.06], [-10.71, 5.15, 26.06], [-0.13, 4.01, 27.66], [-8.58, 2.16, 27.75], [-7.76, 4.21, 28.06], [-10.65, 2.14, 27.68], [-9.9, 3.28, 47.19], [-9.9, 6.11, 47.16], [-0.36, 4.68, 45.47], [-0.36, 1.63, 44.38], [-9.9, 4.68, 43.27], [-9.9, 1.63, 42.18], [-0.36, 0.2, 40.51], [-0.36, 3.02, 40.45], [-9.9, 4.76, 37.08], [-9.9, 1.45, 37.01], [-0.36, 0.01, 35.35], [-0.36, 3.14, 34.25], [-9.88, 0.04, 33.16], [-9.95, 3.15, 32.04], [-0.38, 1.72, 30.45], [-0.35, 4.75, 30.47], [-2.26, 3.28, 47.19], [-2.27, 6.11, 47.16], [-4.18, 4.68, 45.47], [-4.17, 1.63, 44.38], [-2.27, 4.68, 43.27], [-2.27, 1.63, 42.18], [-4.17, 0.2, 40.51], [-4.18, 3.02, 40.45], [-2.27, 4.76, 37.08], [-2.27, 1.45, 37.01], [-4.18, 0.01, 35.35], [-4.19, 3.16, 34.25], [-2.27, 0.06, 33.18], [-2.26, 3.24, 32.08], [-4.14, 1.7, 30.55], [-4.22, 4.71, 30.31], [-6.08, 3.28, 47.19], [-6.09, 6.11, 47.16], [-7.99, 4.68, 45.47], [-7.99, 1.63, 44.38], [-6.08, 4.68, 43.27], [-6.08, 1.63, 42.18], [-7.99, 0.2, 40.51], [-7.99, 3.02, 40.45], [-6.08, 4.76, 37.08], [-6.09, 1.45, 37.01], [-7.99, 0.01, 35.35], [-7.99, 3.13, 34.2], [-6.1, 0.04, 33.16], [-6.06, 3.24, 32.03], [-7.96, 1.63, 30.49], [-8.03, 4.67, 30.18]], "largest_force_eV_per_A": 0.039}, "notes_on_the_results": {"warnings": ["r²SCAN all but closes InN's gap, so its edges are less sure.", "The Fermi level has reached r²SCAN's own conduction band, whose carriers hold it back, so the barriers are less sure. The edges are read just behind the relaxed atoms.", "A negative barrier's size isn't reliable, since the edges were corrected after the charge had settled, and the k-mesh misses the band's extremum. It means that there is little or no barrier, and that the other is about the gap."]}, "run_times": ["structure search with the learned potential PET-MAD and D3 (152 atoms): 206 s on 16 vCPUs (Intel Xeon).", "r²SCAN+rVV10 potentials and edges of a bulk crystal in our DFT code (4 atoms): 4 s on 16 vCPUs (AMD EPYC).", "HSE06 band edges of a bulk crystal in our DFT code (4 atoms): 6 s on 16 vCPUs (AMD EPYC).", "r²SCAN+rVV10 relaxation of a slab in our DFT code, 3 runs (48 to 152 atoms): 98 to 472 s each on 16 vCPUs (AMD EPYC, Intel Xeon).", "r²SCAN+rVV10 single point of a slab in our DFT code (152 atoms): 450 s on 60 vCPUs (Intel Xeon).", "r²SCAN+rVV10 single point of a slab in our DFT code, 2 runs (48 to 104 atoms): 77 to 98 s each on 16 vCPUs (AMD EPYC)."]}